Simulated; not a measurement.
{"material": "P4/nmm BaHI(001) on P6₃/mmc BN(0001)", "family": "junctions of semiconductors and insulators", "design": {"substrate": "BN", "film": "BaHI", "fit": 1}, "method": "One abrupt interface between two stoichiometric slabs in vacuum, at 0 K, with the film strained to the substrate. Indices are on the axes of each space group's standard setting. Each crystal was relaxed beforehand in r²SCAN+rVV10 in VASP. The learned potential PET-MAD ranked its faces and endings, and with D3 chose the arrangement, and but for magnetic metals and some other magnets set the film's thinning and inner displacements and each slab's far face, which DFT holds as they are. r²SCAN+rVV10 in our DFT code (PAW, 480 eV, dipole correction) relaxed up to 6 Å on each side of the interface, and the same atoms of each slab alone, for up to three pairs of endings. The values are those of the pair with the highest work of separation less the cost of its two cuts, which is the potential's less what the bare slabs gain in DFT. Band edges are those of the unstrained bulk crystals in HSE06, plus any spin–orbit shift from r²SCAN in VASP, lined up by the atoms' potentials in each slab's middle, and followed to the interface along any field there.", "check_against_measurements": {"summary": "The valence offsets were compared with published measurements on 103 pairs, whatever face was measured, and the conduction offsets on 40, many of them derived from measured gaps. They were 0.91 and 0.93 eV off (root mean square). Half of the valence offsets were within 0.38 eV, but 19 missed by over 1 eV, and the worst by 3.9 eV. Sorted afterwards, those with a face that is said to be made neutral by a partly filled plane, or with a warning of a field, did no better than predicting no change, and those with a gap of over 6 eV were about 1.2 eV off. The work and the dipole are unchecked. About a fifth of the library was added after this comparison: most of its magnets, ordered alloys and semimetals, every crystal of over 24 atoms, and those with Pr, Nd or a noble gas.", "properties": {"valence offset": {"bar": "missed, with a mean error in a change of 0.92 eV, against a bar of 0.35 and 1.76 for predicting no change", "least_change_taken_as_resolved": "0.95 eV"}, "conduction offset": {"bar": "missed, with a mean error in a change of 0.70 eV, against a bar of 0.35 and 1.42 for predicting no change", "least_change_taken_as_resolved": "0.95 eV"}}}, "warnings": ["Nothing tests how far the two crystals would react in time, or whether this interface could be grown. Other faces, endings or oxygen contents can give very different values."], "substrate": {"formula": "BN", "space_group": "P6_3/mmc", "lattice_lengths_A": [2.502, 2.502, 6.471], "face": "(0001)", "cells_in_the_ending": 1, "outer_planes_before_relaxing": "BN, BN at 3.2 Å", "on_the_relaxed_bare_face": "each element's outermost atom lies at a depth of 0.0 Å for B and 0.0 Å for N", "hse06_gap_eV": 5.52, "r2scan_rvv10_gap_without_spin_orbit_coupling_eV": 4.72, "spin_orbit_coupling_included": false, "bare_ionisation_energy_eV": 6.59, "bare_electron_affinity_eV": 1.07}, "film": {"formula": "BaHI", "space_group": "P4/nmm", "lattice_lengths_A": [4.715, 4.715, 7.7], "face": "(001)", "cells_in_the_ending": 1, "outer_planes_before_relaxing": "I, Ba at 1.3 Å, H₂ at 2.6 Å", "on_the_relaxed_bare_face": "each element's outermost atom lies at a depth of 0.0 Å for I, 1.3 Å for Ba and 2.6 Å for H", "note": "The lattice lengths are the unstrained crystal's, and the bare levels the strained film's.", "hse06_gap_eV": 3.49, "r2scan_rvv10_gap_without_spin_orbit_coupling_eV": 3.06, "spin_orbit_coupling_included": true, "bare_ionisation_energy_eV": 6.07, "bare_electron_affinity_eV": 2.58}, "fit": "4 cells of BaHI(001) on 17 of BN(0001), with [110] along [5-4-10], in 92.2 Å² and 276 atoms; the film is strained by +5.0% and −1.2% in the plane and −1.6% along its normal", "values": {"valence_offset_eV": 0.7, "conduction_offset_eV": -1.32, "work_of_separation_J_per_m2": 0.23, "shortest_distance_across_A": 3.58, "interface_dipole_eV": 0.19, "alignment": "straddling (type I), with the lower conduction edge in BaHI and the higher valence edge in BaHI"}, "standard_errors": {}, "definitions": {"valence_offset_eV": "The film's valence edge less the substrate's.", "conduction_offset_eV": "The film's conduction edge less the substrate's.", "work_of_separation_J_per_m2": "The energy to part the interface into two relaxed slabs, with the film still strained.", "shortest_distance_across_A": "The shortest distance between an atom of the substrate and one of the film.", "interface_dipole_eV": "How far joining raises the film's levels against the substrate's, from where a common vacuum level puts them."}, "search": ["the learned potential PET-MAD, with D3's dispersion, relaxed 32 placings, and has a work of separation of 0.18 J/m² for this one", "BN ends, before relaxing and in one cell of its face, in BN, BN at 3.2 Å", "BaHI ends, before relaxing and in one cell of its face, in I, Ba at 1.3 Å, H₂ at 2.6 Å"], "other_endings": [], "bonding": "shortest distance across 3.58 Å (I–B, the film's atom first); contacts within 1.17 times their covalent radii and 0.7 Å of both atoms' shortest: none", "structure": {"cell_A": [[-1.251, 6.501, 0.0], [-13.763, -2.167, 0.0], [0.0, 0.0, 53.76]], "symbols": "B N B N B N B N B N B N B N B N B N B N B N B N B N B N B N B N B N B N B N B N B N B N B N B N B N B N B N B N B N B N B N B N B N B N B N B N B N B N B N B N B N B N B N B N B N B N B N B N B N B N B N B N B N B N B N B N B N B N B N B N B N B N B N B N B N B N B N B N B N B N B N B N B N B N B N B N B N B N B N B N B N B N B N B N B N B N B N B N B N B N B N B N B N B N B N B N B N B N B N B N B N B N I Ba H H Ba I I Ba H H Ba I I Ba H H Ba I I Ba H H Ba I I Ba H H Ba I I Ba H H Ba I I Ba H H Ba I I Ba H H Ba I I Ba H H Ba I I Ba H H Ba I I Ba H H Ba I I Ba H H Ba I", "substrate_atoms": 204, "positions_from_the_learned_potential_A": [[-12.49, 1.44, 6.74], [-11.24, 0.72, 6.74], [-11.27, 0.71, 10.07], [-12.52, 1.44, 10.07], [-12.51, 1.44, 13.44], [-11.26, 0.72, 13.44], [-11.26, 0.72, 16.67], [-12.51, 1.44, 16.67], [-12.51, 1.45, 20.02], [-11.26, 0.72, 20.02], [-11.3, 0.72, 23.36], [-12.55, 1.44, 23.37], [-13.75, 3.61, 6.74], [-12.49, 2.89, 6.74], [-12.52, 2.88, 10.07], [-13.77, 3.6, 10.07], [-13.76, 3.61, 13.44], [-12.51, 2.89, 13.44], [-12.51, 2.89, 16.67], [-13.76, 3.61, 16.67], [-13.76, 3.61, 20.02], [-12.51, 2.89, 20.02], [-12.56, 2.89, 23.39], [-13.8, 3.61, 23.37], [-9.99, 1.44, 6.74], [-8.74, 0.72, 6.74], [-8.77, 0.71, 10.07], [-10.02, 1.44, 10.07], [-10.01, 1.44, 13.44], [-8.76, 0.72, 13.44], [-8.76, 0.72, 16.67], [-10.01, 1.44, 16.67], [-10.01, 1.44, 20.02], [-8.76, 0.72, 20.02], [-8.8, 0.73, 23.4], [-10.05, 1.45, 23.36], [-11.24, 3.61, 6.74], [-9.99, 2.89, 6.74], [-10.02, 2.88, 10.07], [-11.27, 3.6, 10.07], [-11.26, 3.61, 13.44], [-10.01, 2.89, 13.44], [-10.01, 2.89, 16.67], [-11.26, 3.61, 16.67], [-11.26, 3.61, 20.02], [-10.01, 2.89, 20.02], [-10.05, 2.89, 23.39], [-11.3, 3.61, 23.44], [-11.24, -0.72, 6.74], [-9.99, -1.44, 6.74], [-10.02, -1.45, 10.07], [-11.27, -0.73, 10.07], [-11.26, -0.72, 13.44], [-10.01, -1.44, 13.44], [-10.01, -1.44, 16.67], [-11.26, -0.72, 16.67], [-11.26, -0.72, 20.02], [-10.01, -1.44, 20.02], [-10.05, -1.44, 23.4], [-11.3, -0.72, 23.37], [-7.49, 1.44, 6.74], [-6.24, 0.72, 6.74], [-6.27, 0.71, 10.07], [-7.52, 1.44, 10.07], [-7.51, 1.44, 13.44], [-6.26, 0.72, 13.44], [-6.26, 0.72, 16.67], [-7.51, 1.44, 16.67], [-7.51, 1.44, 20.02], [-6.26, 0.73, 20.02], [-6.3, 0.73, 23.4], [-7.55, 1.45, 23.45], [-8.74, 3.61, 6.74], [-7.49, 2.89, 6.74], [-7.52, 2.88, 10.07], [-8.77, 3.6, 10.07], [-8.76, 3.61, 13.44], [-7.51, 2.89, 13.44], [-7.51, 2.89, 16.67], [-8.76, 3.61, 16.67], [-8.76, 3.61, 20.02], [-7.51, 2.89, 20.02], [-7.55, 2.89, 23.41], [-8.8, 3.62, 23.38], [-8.74, -0.72, 6.74], [-8.74, 5.06, 6.74], [-8.77, 5.05, 10.07], [-8.77, -0.73, 10.07], [-8.76, -0.72, 13.44], [-8.76, 5.06, 13.44], [-8.76, 5.06, 16.67], [-8.76, -0.72, 16.67], [-8.76, -0.72, 20.02], [-8.76, 5.06, 20.02], [-8.8, 5.06, 23.38], [-8.8, -0.72, 23.39], [-4.99, 1.44, 6.74], [-3.74, 0.72, 6.74], [-3.76, 0.71, 10.07], [-5.01, 1.44, 10.07], [-5.0, 1.44, 13.44], [-3.75, 0.72, 13.44], [-3.75, 0.72, 16.67], [-5.0, 1.44, 16.67], [-5.01, 1.45, 20.03], [-3.76, 0.72, 20.02], [-3.8, 0.72, 23.41], [-5.05, 1.45, 23.38], [-6.24, 3.61, 6.74], [-4.99, 2.89, 6.74], [-5.01, 2.88, 10.07], [-6.27, 3.6, 10.07], [-6.26, 3.61, 13.44], [-5.0, 2.89, 13.44], [-5.0, 2.89, 16.67], [-6.26, 3.61, 16.67], [-6.26, 3.61, 20.02], [-5.01, 2.89, 20.03], [-5.05, 2.89, 23.4], [-6.3, 3.62, 23.41], [-6.24, -0.72, 6.74], [-6.24, 5.06, 6.74], [-6.27, 5.05, 10.07], [-6.27, -0.73, 10.07], [-6.26, -0.72, 13.44], [-6.26, 5.06, 13.44], [-6.26, 5.06, 16.67], [-6.26, -0.72, 16.67], [-6.26, -0.72, 20.03], [-6.26, 5.06, 20.03], [-6.3, 5.06, 23.41], [-6.3, -0.72, 23.37], [-2.49, 1.44, 6.74], [-1.23, 0.72, 6.74], [-1.26, 0.71, 10.07], [-2.51, 1.44, 10.07], [-2.5, 1.44, 13.44], [-1.25, 0.72, 13.44], [-1.25, 0.72, 16.67], [-2.5, 1.44, 16.67], [-2.5, 1.45, 20.03], [-1.25, 0.72, 20.02], [-1.3, 0.72, 23.38], [-2.55, 1.44, 23.4], [-3.74, 3.61, 6.74], [-2.49, 2.89, 6.74], [-2.51, 2.88, 10.07], [-3.76, 3.6, 10.07], [-3.75, 3.61, 13.44], [-2.5, 2.89, 13.44], [-2.5, 2.89, 16.67], [-3.75, 3.61, 16.67], [-3.75, 3.61, 20.03], [-2.5, 2.89, 20.02], [-2.54, 2.89, 23.41], [-3.8, 3.61, 23.39], [-4.99, 5.78, 6.74], [-3.74, 5.06, 6.74], [-3.76, 5.05, 10.07], [-5.01, 5.77, 10.07], [-5.0, 5.78, 13.44], [-3.75, 5.06, 13.44], [-3.75, 5.06, 16.67], [-5.0, 5.78, 16.67], [-5.01, 5.78, 20.02], [-3.76, 5.06, 20.02], [-3.8, 5.05, 23.4], [-5.05, 5.78, 23.46], [-13.75, -0.72, 6.74], [-12.49, -1.44, 6.74], [-12.52, -1.45, 10.07], [-13.77, -0.73, 10.07], [-13.76, -0.72, 13.44], [-12.51, -1.44, 13.44], [-12.51, -1.44, 16.67], [-13.76, -0.72, 16.67], [-13.77, -0.72, 20.02], [-12.51, -1.44, 20.02], [-12.56, -1.45, 23.36], [-13.81, -0.73, 23.38], [-1.23, 3.61, 6.74], [-13.75, 0.72, 6.74], [-13.77, 0.71, 10.07], [-1.26, 3.6, 10.07], [-1.25, 3.61, 13.44], [-13.76, 0.72, 13.44], [-13.76, 0.72, 16.67], [-1.25, 3.61, 16.67], [-1.25, 3.61, 20.02], [-13.77, 0.72, 20.02], [-13.8, 0.72, 23.39], [-1.29, 3.61, 23.44], [-2.49, 5.78, 6.74], [-1.23, 5.06, 6.74], [-1.26, 5.05, 10.07], [-2.51, 5.77, 10.07], [-2.5, 5.78, 13.44], [-1.25, 5.06, 13.44], [-1.25, 5.06, 16.67], [-2.5, 5.78, 16.67], [-2.5, 5.78, 20.02], [-1.25, 5.06, 20.02], [-1.29, 5.05, 23.39], [-2.55, 5.78, 23.37], [-11.76, 4.4, 47.02], [-8.33, 4.94, 45.64], [-9.73, 3.04, 44.38], [-9.11, -0.21, 44.37], [-11.77, 4.4, 43.09], [-8.32, 4.94, 41.84], [-11.76, 4.4, 39.42], [-8.32, 4.94, 38.14], [-9.73, 3.05, 36.85], [-9.1, -0.2, 36.84], [-11.76, 4.4, 35.54], [-8.32, 4.94, 34.27], [-11.76, 4.4, 31.84], [-8.33, 4.94, 30.59], [-9.74, 3.04, 29.31], [-9.11, -0.21, 29.3], [-11.76, 4.39, 28.03], [-8.3, 4.95, 26.8], [-4.88, 5.48, 47.02], [-1.45, 6.02, 45.64], [-2.85, 4.13, 44.38], [-2.23, 0.88, 44.37], [-4.89, 5.48, 43.09], [-1.44, 6.03, 41.84], [-4.88, 5.48, 39.42], [-1.44, 6.03, 38.14], [-2.85, 4.13, 36.85], [-2.22, 0.88, 36.84], [-4.88, 5.48, 35.54], [-1.44, 6.03, 34.27], [-4.88, 5.48, 31.84], [-1.44, 6.03, 30.59], [-2.86, 4.14, 29.32], [-2.23, 0.88, 29.3], [-4.89, 5.49, 28.05], [-1.44, 6.05, 26.79], [-0.81, 2.77, 47.02], [-11.14, 1.15, 45.64], [-12.55, -0.75, 44.38], [-13.18, 2.5, 44.37], [-0.83, 2.77, 43.09], [-11.14, 1.15, 41.84], [-0.81, 2.78, 39.42], [-11.14, 1.15, 38.14], [-12.55, -0.75, 36.85], [-13.17, 2.51, 36.84], [-0.82, 2.77, 35.54], [-11.14, 1.15, 34.27], [-0.81, 2.78, 31.84], [-11.14, 1.15, 30.59], [-12.55, -0.74, 29.31], [-13.17, 2.5, 29.3], [-0.83, 2.79, 28.03], [-11.13, 1.14, 26.79], [-7.7, 1.69, 47.02], [-4.26, 2.23, 45.64], [-5.67, 0.33, 44.38], [-6.3, 3.59, 44.37], [-7.71, 1.69, 43.09], [-4.25, 2.23, 41.84], [-7.69, 1.69, 39.42], [-4.26, 2.23, 38.14], [-5.67, 0.34, 36.85], [-6.29, 3.59, 36.84], [-7.7, 1.69, 35.54], [-4.25, 2.23, 34.27], [-7.69, 1.69, 31.84], [-4.26, 2.23, 30.59], [-5.67, 0.34, 29.32], [-6.29, 3.59, 29.31], [-7.7, 1.69, 28.05], [-4.26, 2.23, 26.8]], "relaxed_positions_A": [[-12.49, 1.44, 6.74], [-11.24, 0.72, 6.74], [-11.27, 0.71, 10.07], [-12.52, 1.44, 10.07], [-12.51, 1.44, 13.44], [-11.26, 0.72, 13.44], [-11.26, 0.72, 16.67], [-12.51, 1.44, 16.67], [-12.52, 1.45, 19.95], [-11.27, 0.72, 19.95], [-11.28, 0.72, 23.23], [-12.53, 1.44, 23.22], [-13.75, 3.61, 6.74], [-12.49, 2.89, 6.74], [-12.52, 2.88, 10.07], [-13.77, 3.6, 10.07], [-13.76, 3.61, 13.44], [-12.51, 2.89, 13.44], [-12.51, 2.89, 16.67], [-13.76, 3.61, 16.67], [-13.78, 3.61, 19.95], [-12.52, 2.89, 19.95], [-12.53, 2.89, 23.24], [-13.78, 3.61, 23.23], [-9.99, 1.44, 6.74], [-8.74, 0.72, 6.74], [-8.77, 0.71, 10.07], [-10.02, 1.44, 10.07], [-10.01, 1.44, 13.44], [-8.76, 0.72, 13.44], [-8.76, 0.72, 16.67], [-10.01, 1.44, 16.67], [-10.02, 1.44, 19.95], [-8.77, 0.72, 19.95], [-8.78, 0.72, 23.24], [-10.03, 1.44, 23.22], [-11.24, 3.61, 6.74], [-9.99, 2.89, 6.74], [-10.02, 2.88, 10.07], [-11.27, 3.6, 10.07], [-11.26, 3.61, 13.44], [-10.01, 2.89, 13.44], [-10.01, 2.89, 16.67], [-11.26, 3.61, 16.67], [-11.27, 3.61, 19.95], [-10.02, 2.89, 19.95], [-10.03, 2.89, 23.24], [-11.28, 3.61, 23.25], [-11.24, -0.72, 6.74], [-9.99, -1.44, 6.74], [-10.02, -1.45, 10.07], [-11.27, -0.73, 10.07], [-11.26, -0.72, 13.44], [-10.01, -1.44, 13.44], [-10.01, -1.44, 16.67], [-11.26, -0.72, 16.67], [-11.27, -0.72, 19.95], [-10.02, -1.44, 19.95], [-10.03, -1.44, 23.24], [-11.28, -0.72, 23.24], [-7.49, 1.44, 6.74], [-6.24, 0.72, 6.74], [-6.27, 0.71, 10.07], [-7.52, 1.44, 10.07], [-7.51, 1.44, 13.44], [-6.26, 0.72, 13.44], [-6.26, 0.72, 16.67], [-7.51, 1.44, 16.67], [-7.52, 1.45, 19.95], [-6.27, 0.72, 19.95], [-6.28, 0.72, 23.23], [-7.53, 1.44, 23.26], [-8.74, 3.61, 6.74], [-7.49, 2.89, 6.74], [-7.52, 2.88, 10.07], [-8.77, 3.6, 10.07], [-8.76, 3.61, 13.44], [-7.51, 2.89, 13.44], [-7.51, 2.89, 16.67], [-8.76, 3.61, 16.67], [-8.77, 3.61, 19.95], [-7.52, 2.89, 19.95], [-7.53, 2.89, 23.24], [-8.78, 3.61, 23.23], [-8.74, -0.72, 6.74], [-8.74, 5.06, 6.74], [-8.77, 5.05, 10.07], [-8.77, -0.73, 10.07], [-8.76, -0.72, 13.44], [-8.76, 5.06, 13.44], [-8.76, 5.06, 16.67], [-8.76, -0.72, 16.67], [-8.77, -0.72, 19.95], [-8.77, 5.06, 19.95], [-8.78, 5.06, 23.24], [-8.78, -0.72, 23.24], [-4.99, 1.44, 6.74], [-3.74, 0.72, 6.74], [-3.76, 0.71, 10.07], [-5.01, 1.44, 10.07], [-5.0, 1.44, 13.44], [-3.75, 0.72, 13.44], [-3.75, 0.72, 16.67], [-5.0, 1.44, 16.67], [-5.02, 1.44, 19.95], [-3.77, 0.72, 19.95], [-3.78, 0.72, 23.24], [-5.03, 1.44, 23.22], [-6.24, 3.61, 6.74], [-4.99, 2.89, 6.74], [-5.01, 2.88, 10.07], [-6.27, 3.6, 10.07], [-6.26, 3.61, 13.44], [-5.0, 2.89, 13.44], [-5.0, 2.89, 16.67], [-6.26, 3.61, 16.67], [-6.27, 3.61, 19.96], [-5.02, 2.89, 19.95], [-5.03, 2.89, 23.23], [-6.28, 3.61, 23.25], [-6.24, -0.72, 6.74], [-6.24, 5.06, 6.74], [-6.27, 5.05, 10.07], [-6.27, -0.73, 10.07], [-6.26, -0.72, 13.44], [-6.26, 5.06, 13.44], [-6.26, 5.06, 16.67], [-6.26, -0.72, 16.67], [-6.27, -0.72, 19.95], [-6.27, 5.06, 19.95], [-6.28, 5.06, 23.24], [-6.28, -0.72, 23.22], [-2.49, 1.44, 6.74], [-1.23, 0.72, 6.74], [-1.26, 0.71, 10.07], [-2.51, 1.44, 10.07], [-2.5, 1.44, 13.44], [-1.25, 0.72, 13.44], [-1.25, 0.72, 16.67], [-2.5, 1.44, 16.67], [-2.52, 1.44, 19.95], [-1.26, 0.72, 19.95], [-1.27, 0.72, 23.24], [-2.53, 1.45, 23.24], [-3.74, 3.61, 6.74], [-2.49, 2.89, 6.74], [-2.51, 2.88, 10.07], [-3.76, 3.6, 10.07], [-3.75, 3.61, 13.44], [-2.5, 2.89, 13.44], [-2.5, 2.89, 16.67], [-3.75, 3.61, 16.67], [-3.77, 3.61, 19.95], [-2.52, 2.89, 19.95], [-2.53, 2.89, 23.24], [-3.78, 3.61, 23.23], [-4.99, 5.78, 6.74], [-3.74, 5.06, 6.74], [-3.76, 5.05, 10.07], [-5.01, 5.77, 10.07], [-5.0, 5.78, 13.44], [-3.75, 5.06, 13.44], [-3.75, 5.06, 16.67], [-5.0, 5.78, 16.67], [-5.02, 5.78, 19.95], [-3.77, 5.06, 19.95], [-3.77, 5.06, 23.24], [-5.03, 5.78, 23.26], [-13.75, -0.72, 6.74], [-12.49, -1.44, 6.74], [-12.52, -1.45, 10.07], [-13.77, -0.73, 10.07], [-13.76, -0.72, 13.44], [-12.51, -1.44, 13.44], [-12.51, -1.44, 16.67], [-13.76, -0.72, 16.67], [-13.77, -0.72, 19.95], [-12.52, -1.45, 19.95], [-12.53, -1.44, 23.24], [-13.79, -0.72, 23.24], [-1.23, 3.61, 6.74], [-13.75, 0.72, 6.74], [-13.77, 0.71, 10.07], [-1.26, 3.6, 10.07], [-1.25, 3.61, 13.44], [-13.76, 0.72, 13.44], [-13.76, 0.72, 16.67], [-1.25, 3.61, 16.67], [-1.26, 3.61, 19.95], [-13.77, 0.72, 19.95], [-13.79, 0.72, 23.24], [-1.28, 3.61, 23.25], [-2.49, 5.78, 6.74], [-1.23, 5.06, 6.74], [-1.26, 5.05, 10.07], [-2.51, 5.77, 10.07], [-2.5, 5.78, 13.44], [-1.25, 5.06, 13.44], [-1.25, 5.06, 16.67], [-2.5, 5.78, 16.67], [-2.52, 5.78, 19.95], [-1.27, 5.06, 19.95], [-1.27, 5.06, 23.24], [-2.52, 5.78, 23.22], [-11.76, 4.4, 47.09], [-8.33, 4.94, 45.71], [-9.74, 3.05, 44.45], [-9.12, -0.2, 44.44], [-11.78, 4.4, 43.16], [-8.32, 4.94, 41.92], [-11.76, 4.4, 39.49], [-8.32, 4.94, 38.22], [-9.73, 3.05, 36.92], [-9.11, -0.2, 36.91], [-11.77, 4.4, 35.61], [-8.32, 4.94, 34.34], [-11.76, 4.4, 31.91], [-8.32, 4.95, 30.64], [-9.73, 3.05, 29.38], [-9.1, -0.2, 29.37], [-11.76, 4.4, 28.11], [-8.32, 4.94, 26.78], [-4.88, 5.49, 47.09], [-1.45, 6.03, 45.71], [-2.85, 4.13, 44.45], [-2.24, 0.88, 44.44], [-4.89, 5.49, 43.16], [-1.44, 6.03, 41.92], [-4.88, 5.49, 39.49], [-1.44, 6.03, 38.22], [-2.85, 4.13, 36.92], [-2.23, 0.88, 36.91], [-4.88, 5.49, 35.61], [-1.44, 6.03, 34.34], [-4.88, 5.49, 31.91], [-1.44, 6.03, 30.64], [-2.85, 4.13, 29.38], [-2.22, 0.88, 29.37], [-4.88, 5.49, 28.1], [-1.44, 6.03, 26.78], [-0.82, 2.78, 47.09], [-11.14, 1.15, 45.71], [-12.55, -0.75, 44.45], [-13.18, 2.51, 44.44], [-0.83, 2.78, 43.16], [-11.14, 1.15, 41.92], [-0.81, 2.78, 39.49], [-11.14, 1.15, 38.22], [-12.55, -0.74, 36.92], [-13.17, 2.51, 36.91], [-0.82, 2.78, 35.61], [-11.14, 1.15, 34.34], [-0.81, 2.78, 31.91], [-11.13, 1.15, 30.64], [-12.54, -0.74, 29.38], [-13.17, 2.51, 29.37], [-0.81, 2.78, 28.11], [-11.14, 1.15, 26.78], [-7.7, 1.69, 47.09], [-4.26, 2.24, 45.71], [-5.67, 0.34, 44.45], [-6.3, 3.59, 44.44], [-7.71, 1.69, 43.16], [-4.26, 2.24, 41.92], [-7.7, 1.7, 39.49], [-4.26, 2.24, 38.22], [-5.67, 0.34, 36.92], [-6.29, 3.59, 36.91], [-7.7, 1.69, 35.61], [-4.26, 2.24, 34.34], [-7.7, 1.7, 31.91], [-4.26, 2.24, 30.64], [-5.66, 0.34, 29.37], [-6.29, 3.59, 29.36], [-7.7, 1.69, 28.1], [-4.25, 2.24, 26.78]], "largest_force_eV_per_A": 0.082}, "run_times": ["structure search with the learned potential PET-MAD and D3 (276 atoms): 1,015 s on 16 vCPUs (Intel Xeon).", "r²SCAN+rVV10 potentials and edges of a bulk crystal in our DFT code, 2 runs (4 to 6 atoms): 3 to 5 s each on 16 vCPUs (AMD EPYC, Intel Xeon).", "HSE06 band edges of a bulk crystal in our DFT code, 2 runs (4 to 6 atoms): 4 to 8 s each on 16 vCPUs (AMD EPYC).", "r²SCAN+rVV10 relaxation of a slab in our DFT code, 3 runs (72 to 276 atoms): 122 to 2,115 s each on 16 vCPUs (Intel Xeon).", "r²SCAN+rVV10 single point of a slab in our DFT code, 3 runs (72 to 276 atoms): 70 to 566 s each on 16 vCPUs (Intel Xeon)."]}